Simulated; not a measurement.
{"formula": "Cs4PaO2(CO3)3", "space_group": "C2/c", "property": "Bader charges", "method": {"name": "r²SCAN, with Bader's analysis of the density", "program": "our DFT code", "known_error": "In our tests on over 100 crystals, our DFT code's and VASP's mean charges of an element differed by 0.01 e in the median, and by about 0.3 e at most, in perchlorates, where our DFT code's match a calculation with all the electrons."}, "notes": ["Sites are numbered by element in the order of the structure's list, and are given only where an element's atoms differ by 0.05 e or more.", "A Bader charge is not an oxidation state: in a salt it's usually smaller, and in an alloy it also counts how the atoms share the space.", "Our own script averages the atoms' charges, and gives any maximum of the density on a bond between two like atoms of a non-metal or metalloid to those atoms.", "The values leave out spin–orbit coupling.", "The remaining notes are on the crystal's structure and ground state.", "Few compounds of Pa have been made, so a missing competing phase is likelier than usual.", "The ground state's two gaps alone don't show whether spin–orbit coupling has inverted the bands.", "By the formula's charges, its anions' p bands have holes, which r²SCAN tends to spread too far. A real crystal would probably trap those, on single anions or between two, and so have a wider gap.", "r²SCAN can choose the wrong magnetic order, or give one to a crystal that really has none."], "caution": "The crystal's structure or ground state is in some doubt; see the notes after the results.", "values": {"mean_charges_e": {"Cs": 0.9, "Pa": 2.99, "C": 2.33, "O": -1.24}, "charges_of_unlike_sites_e": {"O1": -1.32, "O2": -1.28, "O3": -1.29, "O4": -1.27, "O5": -1.0, "O6": -1.3}, "mean_basin_volumes_Å3": {"Cs": 35.5, "Pa": 15.2, "C": 3.5, "O": 16.9}}, "structure": {"cell": {"a": 11.601, "b": 9.648, "c": 13.065, "beta": 93.9}, "sites": [["Cs", "8f", 0.1084, 0.1732, 0.041], ["Cs", "8f", 0.1857, 0.3319, 0.3469], ["Pa", "4e", 0, 0.6866, 0.25], ["C", "4e", 0, 0.9871, 0.25], ["C", "8f", 0.1161, 0.4614, 0.5938], ["O", "4e", 0, 0.1173, 0.25], ["O", "8f", 0.0375, 0.086, 0.6749], ["O", "8f", 0.0627, 0.4719, 0.1631], ["O", "8f", 0.0885, 0.3301, 0.5844], ["O", "8f", 0.1498, 0.315, 0.8198], ["O", "8f", 0.1908, 0.484, 0.0418]], "relaxed_in": "r²SCAN", "starting_structure": "a guess, made by putting other elements into another crystal's structure, and relaxing or resizing it with learned potentials"}, "ground_state": {"method": "r²SCAN", "program": "our DFT code", "energy_above_hull_meV_per_atom": 0, "magnetic_order": "ferromagnetic", "kind_of_order_is_decided_in_this_method": false}, "notes_on_the_results": {"notes": ["The basins leave out 3% of the cell, where the density is under 0.001 electrons per bohr³.", "The remaining notes are on the crystal's structure and ground state.", "The magnetic order is undecided, since the lowest states are too close to rank with confidence. The spins lie 7.5 Å or more apart and hardly couple, so they would be paramagnetic at all but the lowest temperatures."]}, "run_times": {"this_property": ["Our DFT code, r²SCAN single point with Bader charges (38 atoms, 64 k-points, spin-polarised): 2.4 min on 16 vCPUs (Intel Xeon)."]}}